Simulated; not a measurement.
{"series": "Substitutional Mn at the 1/2⟨111⟩ edge dislocation in bcc elements", "what_changes": "the host", "about": "These values are gathered from the members' own records, and the series may have further members that aren't given here. A pair of members is compared in the methods that have both. The methods disagree on it if two put it in opposite orders, each by more than any stated margin, and it's otherwise too close to tell if one is within that margin. Signs are counted likewise. A percentage is null where the mean size is within the margin. Agreement between methods doesn't show that they're right.", "quantities": [{"quantity": "the binding energy at the best place found, in eV (positive for attraction)", "methods_and_checks": ["Plane-wave PAW DFT, on periodic arrays of dislocations 1 to 4 nm apart. PBEsol relaxed the structures, or RPBE those of Fe, Co and Ni, and the other methods are single points. This kind of calculation narrowly missed its check against measurements. r²SCAN gave 9 of 13 bindings within a factor of 1.5 (median error 18%), while H in Al, N in Fe, O in Ta and Ag in Al were 36 to 70% too weak. Differences between like cases had 13 of 16 signs right, but a median error of 53%, where 50% was allowed. That covers only the hosts Al, Fe, Ni, Cu, Ag, Ta and W."], "members": [{"member": "Fe", "note": "Its record lists doubts.", "RPBE": 0.18, "r²SCAN": 0.25}, {"member": "Nb", "PBEsol": 0.65, "r²SCAN": 0.54, "RPBE": 0.59}, {"member": "Mo", "note": "Its record lists doubts.", "PBEsol": 1.07, "r²SCAN": 0.62, "RPBE": 0.8}, {"member": "Ta", "PBEsol": 0.73, "r²SCAN": 0.71, "RPBE": 0.65}, {"member": "W", "note": "Its record lists doubts.", "PBEsol": 1.37, "r²SCAN": 1.0, "RPBE": 1.12}], "agreement": {"margin": 0.03, "r²SCAN against RPBE": {"on_each_member's_sign": {"agree": 5, "disagree": 0}, "on_each_pair's_order": {"agree": 9, "disagree": 1}, "mean_difference": -0.044, "mean_absolute_difference_as_percent_of_the_mean_size": 14.4, "mean_absolute_difference_in_changes_between_members_as_percent_of_their_mean_size": 32.5}, "PBEsol against RPBE": {"on_each_member's_sign": {"agree": 4, "disagree": 0}, "on_each_pair's_order": {"agree": 6, "disagree": 0}, "mean_difference": 0.165, "mean_absolute_difference_as_percent_of_the_mean_size": 20.9, "mean_absolute_difference_in_changes_between_members_as_percent_of_their_mean_size": 46.0}}}]}